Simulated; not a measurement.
{"title": "O dissolved in Mo₃Al, between its sites and at its vacancies", "series": ["Light impurities in Mo₃Al, at Al vacancies", "Light impurities in Mo₃Al, at Mo vacancies", "Light impurities in Mo₃Al, between the sites", "O in intermetallic compounds, at vacancies", "O in intermetallic compounds, between the sites"], "method": "Plane-wave PAW DFT in VASP 6.6.1, in a neutral periodic cell of the ideal crystal, of fixed size, with no spin–orbit coupling. The supercells have no spin, though PBEsol tested the guest's main structures for a moment. The learned potentials PET-MAD-S 1.6 and PET-OMAD-S 1.0 proposed structures and shaped the optimiser's steps, and give none of the values. r²SCAN relaxed them with quicker settings: a coarse 2×2×2 k-mesh, a smearing of 0.2 eV, a cutoff of 400 eV, and softer PAW datasets, some with fewer semicore shells. Those also gave the guest's force constants, by central differences with the host held still. Its final energies are single points at 500 eV, with the recommended or harder datasets, on a 4×4×4 mesh in the coarse mesh's density (Harris's energy), extrapolated from a smearing of 0.1 eV to none. For those each structure was given any symmetry that it had within 0.1 Å, and stretched to those datasets' lattice, which was relaxed at 800 eV. r²SCAN+rVV10, PBEsol and RPBE gave single points at those structures on the coarse mesh, stretched to each one's own lattice (for r²SCAN+rVV10 only to first order, by the pressure), and take r²SCAN's correction for the mesh and its force constants. Each relaxed its own gases and elements.", "search": "Each potential relaxed the guest from starts all over the crystal and within 2.8 Å of each vacancy, and shook the lowest forms. Forms with a neighbour of another element in the vacancy, and the guest at that neighbour's site, were also sought. r²SCAN screened the unlike low ones by single points, and relaxed the likeliest. A lower form can be missed, and the guest meets no other defect or guest. Twenty random cases were searched again, harder and from another seed but with the same potentials. They gave no lower interstitial, and one trap that was 0.04 eV lower. ", "definitions": "A solution energy is that of putting one guest atom in the crystal, in the lowest form found, and is positive where that costs energy. It's static unless it has the zero-point energies, of the guest and the gas alone. At a vacancy the guest may take the empty site or lie beside it, and the removed atom joins its own pure element (face-centred cubic Al; body-centred cubic Mo), so those energies are lower in a crystal that is poor in that element, and the sites are not for one equilibrium. A binding energy is that gained when an interstitial guest meets a vacancy that is already there. A solubility is the guests per host atom in equilibrium with 1 bar of each named gas, for an ideal gas and guests that don't meet. Above about −2 it only says how far the guest's activity must fall for the solution to be dilute, and any compound that the guest forms with the host would cap it. Values at a temperature count the guest's own harmonic vibrations and its equivalent places, but not the host's vibrations, expansion, melting or changes of phase, which can be worth a decade or two. A relaxation volume is the defect's swelling of the crystal at a fixed shape: the rise in the cell's pressure times its volume, over the bulk modulus for an even scaling of the perfect crystal. A free crystal's can differ much where the crystal is anisotropic or its atoms shift under pressure, and a small one even in sign. The strain energy is roughly what the even swelling would release, and hasn't been taken off.", "known_errors": "We found no sound measurement for this sort of guest and host, so these values are unchecked. In tests, a still finer mesh moved solution and binding energies by up to 0.07 eV (6%) in eight cases, harder datasets at 600 eV by up to 0.04 eV (1%) in six, and a self-consistent density moved five solution energies by up to 0.03 eV (1%). Seventeen metals' vacancies were within 3% of a second program's. The fine mesh's own correction can be 0.6 eV (20 to 60%), so the other methods, which borrow it, aren't wholly independent. The cell's size wasn't tested. Relaxation volumes come from the coarse mesh, and were up to 12% off for five interstitials, and probably about 20% for copper's vacancy, though one doubtful test gave 50%.", "host": {"name": "Mo₃Al", "structure": "Cr₃Si type (A15)", "space_group": "Pm-3n (223)", "r²SCAN lattice constants, Å": [4.952, 4.952, 4.952], "r²SCAN bulk modulus, under a uniform stretch with no relaxation, GPa": 235, "supercell": "128 sites, about 14 Å or more from their images", "formation energy, eV per atom": {"r²SCAN": -0.26, "r²SCAN+rVV10": -0.25, "PBEsol": -0.24, "RPBE": -0.24}, "r²SCAN mean Bader charges, e": {"Mo": -0.4, "Al": 1.19}}, "forms": {"as an interstitial": {"solution energy, eV": {"from O₂ gas": {"static": {"r²SCAN": -0.06, "r²SCAN+rVV10": -0.13, "PBEsol": -0.06, "RPBE": 0.37}, "with zero-point energies": {"r²SCAN": 0.0, "r²SCAN+rVV10": -0.07, "PBEsol": 0.0, "RPBE": 0.43}}, "from H₂O, leaving H₂": {"static": {"r²SCAN": 2.42, "r²SCAN+rVV10": 2.36, "PBEsol": 2.58, "RPBE": 2.73}, "with zero-point energies": {"r²SCAN": 2.23, "r²SCAN+rVV10": 2.17, "PBEsol": 2.39, "RPBE": 2.55}}}, "agreement": "r²SCAN, r²SCAN+rVV10, PBEsol and RPBE put the static solution energy from O₂ gas from -0.13 to 0.37 eV, a spread of 833% of r²SCAN's value, and differ on its sign.", "log₁₀ of the solubility in this form": {"under O₂": {"100 °C": {"r²SCAN": -4.1, "r²SCAN+rVV10": -3.1, "PBEsol": -4.1, "RPBE": -10.0}, "400 °C": {"r²SCAN": -4.1, "r²SCAN+rVV10": -3.5, "PBEsol": -4.2, "RPBE": -7.4}, "800 °C": {"r²SCAN": -4.0, "r²SCAN+rVV10": -3.6, "PBEsol": -4.0, "RPBE": -6.1}}, "under H₂O and H₂": {"100 °C": {"r²SCAN": -32.3, "r²SCAN+rVV10": -31.4, "PBEsol": -34.5, "RPBE": -36.7}, "400 °C": {"r²SCAN": -18.6, "r²SCAN+rVV10": -18.1, "PBEsol": -19.8, "RPBE": -21.1}, "800 °C": {"r²SCAN": -12.0, "r²SCAN+rVV10": -11.7, "PBEsol": -12.8, "RPBE": -13.6}}}, "r²SCAN's lowest form": {"form": "The guest lies 1.42 Å from the nearest site, which is one of Al.", "guest's nearest atoms' distances, Å": {"Al": [1.72], "Mo": [1.97, 1.97, 1.98]}, "guest's Bader charge, e": -1.38, "guest's Bader volume, Å³": 8.6, "quanta of the guest's vibrations, meV": [63, 70, 90], "relaxation volume, Å³": 10.7, "strain energy of the fixed cell, eV": 0.04, "atoms around the guest (x y z from it, Å)": "Al -0.69 0.00 -1.58; Mo -0.55 -1.36 1.31; Mo -0.55 1.36 1.31; Mo 1.98 0.00 -0.10; Mo 0.69 2.54 -1.33; Mo 0.69 -2.54 -1.33; Mo -3.10 0.00 -0.05; Mo 1.95 0.00 2.45; Mo 1.95 0.00 -2.56; Mo -1.79 -2.50 -1.31; Mo -1.79 2.50 -1.31; Al 1.94 -2.50 1.18; Al 1.94 2.50 1.18"}, "other low forms": [{"static energy over that form, eV": {"r²SCAN": 0.12, "r²SCAN+rVV10": 0.11, "PBEsol": 0.14, "RPBE": 0.15}, "in r²SCAN": {"form": "The guest lies 1.41 Å from the nearest site, which is one of Al.", "guest's nearest atoms' distances, Å": {"Al": [1.74], "Mo": [1.98, 1.99]}, "guest's Bader charge, e": -1.41, "guest's Bader volume, Å³": 8.7, "quanta of the guest's vibrations, meV": [25, 77, 84], "relaxation volume, Å³": 9.5, "strain energy of the fixed cell, eV": 0.03, "atoms around the guest (x y z from it, Å)": "Al -0.59 -1.36 0.90; Mo -0.52 0.09 -1.91; Mo 0.91 1.57 0.81; Mo -1.69 1.35 0.69; Mo 1.97 -1.09 -0.48; Mo -0.49 -2.38 -1.81; Al 2.04 1.40 -1.78; Mo 2.05 -1.13 2.01; Mo -0.46 2.62 -1.77; Mo -2.99 -1.15 -0.53; Mo -0.46 0.13 3.26"}}]}, "at the Al vacancy": {"lone vacancy's formation energy, eV": {"r²SCAN": 3.8, "r²SCAN+rVV10": 3.88, "PBEsol": 3.75, "RPBE": 3.52}, "solution energy, with the making of the vacancy, eV": {"from O₂ gas": {"static": {"r²SCAN": 2.03, "r²SCAN+rVV10": 1.98, "PBEsol": 1.91, "RPBE": 2.24}, "with zero-point energies": {"r²SCAN": 2.06, "r²SCAN+rVV10": 2.01, "PBEsol": 1.94, "RPBE": 2.27}}, "from H₂O, leaving H₂": {"static": {"r²SCAN": 4.52, "r²SCAN+rVV10": 4.47, "PBEsol": 4.55, "RPBE": 4.6}, "with zero-point energies": {"r²SCAN": 4.29, "r²SCAN+rVV10": 4.24, "PBEsol": 4.33, "RPBE": 4.39}}}, "binding energy, eV": {"static": {"r²SCAN": 1.71, "r²SCAN+rVV10": 1.77, "PBEsol": 1.77, "RPBE": 1.65}, "with zero-point energies": {"r²SCAN": 1.74, "r²SCAN+rVV10": 1.8, "PBEsol": 1.81, "RPBE": 1.68}}, "agreement": "r²SCAN, r²SCAN+rVV10, PBEsol and RPBE put the static binding energy from 1.65 to 1.77 eV, a spread of 7% of r²SCAN's value.", "log₁₀ of the vacancies per host atom that would trap half of the guests": {"100 °C": {"r²SCAN": -24.0, "r²SCAN+rVV10": -24.7, "PBEsol": -24.8, "RPBE": -23.1}, "400 °C": {"r²SCAN": -13.4, "r²SCAN+rVV10": -13.8, "PBEsol": -13.9, "RPBE": -13.0}, "800 °C": {"r²SCAN": -8.4, "r²SCAN+rVV10": -8.7, "PBEsol": -8.8, "RPBE": -8.2}}, "in r²SCAN": {"form": "The guest lies 1.11 Å from the nearest site, which is one of Al. Site with no atom of its own within 0.7 Å: Al (1.1 Å from the guest).", "guest's nearest atoms' distances, Å": {"Mo": [1.99, 1.99, 2.24, 2.24]}, "guest's Bader charge, e": -1.14, "guest's Bader volume, Å³": 9.5, "quanta of the guest's vibrations, meV": [37, 59, 62], "relaxation volume, Å³": -0.7, "strain energy of the fixed cell, eV": 0.0, "atoms around the guest (x y z from it, Å)": "Mo 1.35 0.00 1.46; Mo -1.35 0.00 1.46; Mo 0.00 -2.24 0.06; Mo 0.00 2.24 0.06; Mo -2.51 1.22 -1.13; Mo -2.51 -1.22 -1.13; Mo 2.51 1.22 -1.13; Mo 2.51 -1.22 -1.13; Mo 0.00 -2.43 -2.36; Mo 0.00 2.43 -2.36"}}, "at the Mo vacancy": {"lone vacancy's formation energy, eV": {"r²SCAN": 3.36, "r²SCAN+rVV10": 3.47, "PBEsol": 3.35, "RPBE": 3.05}, "solution energy, with the making of the vacancy, eV": {"from O₂ gas": {"static": {"r²SCAN": 1.12, "r²SCAN+rVV10": 1.09, "PBEsol": 1.1, "RPBE": 1.37}, "with zero-point energies": {"r²SCAN": 1.14, "r²SCAN+rVV10": 1.11, "PBEsol": 1.12, "RPBE": 1.39}}, "from H₂O, leaving H₂": {"static": {"r²SCAN": 3.61, "r²SCAN+rVV10": 3.58, "PBEsol": 3.74, "RPBE": 3.73}, "with zero-point energies": {"r²SCAN": 3.38, "r²SCAN+rVV10": 3.35, "PBEsol": 3.51, "RPBE": 3.51}}}, "binding energy, eV": {"static": {"r²SCAN": 2.18, "r²SCAN+rVV10": 2.25, "PBEsol": 2.19, "RPBE": 2.06}, "with zero-point energies": {"r²SCAN": 2.22, "r²SCAN+rVV10": 2.29, "PBEsol": 2.23, "RPBE": 2.1}}, "agreement": "r²SCAN, r²SCAN+rVV10, PBEsol and RPBE put the static binding energy from 2.06 to 2.25 eV, a spread of 9% of r²SCAN's value.", "log₁₀ of the vacancies per host atom that would trap half of the guests": {"100 °C": {"r²SCAN": -30.5, "r²SCAN+rVV10": -31.5, "PBEsol": -30.7, "RPBE": -28.9}, "400 °C": {"r²SCAN": -17.1, "r²SCAN+rVV10": -17.6, "PBEsol": -17.2, "RPBE": -16.3}, "800 °C": {"r²SCAN": -10.9, "r²SCAN+rVV10": -11.2, "PBEsol": -11.0, "RPBE": -10.4}}, "in r²SCAN": {"form": "The guest lies 1.29 Å from the nearest site, which is one of Mo. Site with no atom of its own within 0.7 Å: Mo (1.3 Å from the guest).", "guest's nearest atoms' distances, Å": {"Al": [1.83], "Mo": [2.07, 2.17, 2.32]}, "guest's Bader charge, e": -1.36, "guest's Bader volume, Å³": 10.8, "quanta of the guest's vibrations, meV": [39, 49, 54], "relaxation volume, Å³": -1.3, "strain energy of the fixed cell, eV": 0.0, "atoms around the guest (x y z from it, Å)": "Al 0.75 1.53 0.66; Mo 0.73 0.22 -1.93; Mo 1.81 -1.05 0.56; Mo -1.73 1.41 -0.63; Al -1.76 -1.08 -1.90; Mo -1.81 1.50 1.87; Mo 0.75 -2.31 -1.95; Mo -2.91 -1.03 0.58; Mo 0.76 0.21 3.18; Mo 0.75 2.69 -1.91"}}}, "run_times": ["a perfect crystal, relaxed in r²SCAN in VASP, 4 runs (1 to 8 atoms): 50 to 393 s each on 32 vCPUs (AMD EPYC, Intel Xeon).", "a perfect crystal, relaxed in PBEsol in VASP, 3 runs (1 to 8 atoms): 27 to 182 s each on 32 vCPUs (AMD EPYC).", "a perfect crystal, relaxed in RPBE in VASP, 3 runs (1 to 8 atoms): 27 to 259 s each on 32 vCPUs (AMD EPYC, Intel Xeon).", "a perfect crystal, relaxed in r²SCAN+rVV10 in VASP, 3 runs (1 to 8 atoms): 50 to 359 s each on 32 vCPUs (AMD EPYC, Intel Xeon).", "a reference gas, relaxed in r²SCAN in VASP, with its vibrations, 3 runs (2 to 3 atoms): 197 to 478 s each on 16 vCPUs (AMD EPYC).", "a reference gas, relaxed in PBEsol in VASP, with its vibrations, 3 runs (2 to 3 atoms): 195 to 297 s each on 16 vCPUs (AMD EPYC, Intel Xeon).", "a reference gas, relaxed in RPBE in VASP, with its vibrations, 3 runs (2 to 3 atoms): 90 to 297 s each on 16 vCPUs (AMD EPYC, Intel Xeon).", "a reference gas, relaxed in r²SCAN+rVV10 in VASP, with its vibrations, 3 runs (2 to 3 atoms): 550 to 1,077 s each on 16 vCPUs (AMD EPYC).", "single points in r²SCAN and r²SCAN+rVV10 in VASP, with Bader charges by critic2, and r²SCAN's levels on the fine mesh, 9 runs (127 to 129 atoms): 3,051 to 18,133 s each on 32 vCPUs (AMD EPYC, Intel Xeon).", "a PBEsol single point in VASP, on the coarse mesh, 9 runs (127 to 129 atoms): 1,410 to 2,027 s each on 16 vCPUs (AMD EPYC, Intel Xeon).", "a RPBE single point in VASP, on the coarse mesh, 9 runs (127 to 129 atoms): 1,434 to 2,836 s each on 16 vCPUs (AMD EPYC, Intel Xeon).", "a search for forms and paths with the learned potential PET-MAD-S 1.6, which only proposes structures (129 atoms): 2,756 s on 8 vCPUs (AMD EPYC).", "a search for forms and paths with the learned potential PET-OMAD-S 1.0, which only proposes structures (129 atoms): 1,259 s on 8 vCPUs (AMD EPYC).", "the choice of the next runs, with any further paths from the learned potential PET-MAD-S 1.6, 4 runs: 2 to 3 s each on 4 vCPUs (AMD EPYC, Intel Xeon).", "a r²SCAN single point in VASP, to screen a proposed structure, 26 runs (127 to 129 atoms): 1,513 to 6,290 s each on 16 vCPUs (AMD EPYC, Intel Xeon).", "a r²SCAN relaxation in VASP, with the guest's force constants, 9 runs (128 to 129 atoms): 2,934 to 15,416 s each on 32 vCPUs (AMD EPYC).", "a r²SCAN search for a saddle in VASP, with the guest's force constants and a descent to its ends, 2 runs (129 atoms): 7,785 to 11,306 s each on 32 vCPUs (AMD EPYC, Intel Xeon).", "PBEsol single points in VASP, with and without spin, 4 runs (128 to 129 atoms): 3,738 to 5,248 s each on 16 vCPUs (AMD EPYC).", "a search for single sites' forms with the learned potential PET-MAD-S 1.6, which only proposes structures, 2 runs (127 atoms): 250 to 539 s each on 4 vCPUs (AMD EPYC).", "a search for single sites' forms with the learned potential PET-OMat-S 1.0, which only proposes structures, 2 runs (127 atoms): 155 to 179 s each on 4 vCPUs (AMD EPYC).", "a r²SCAN relaxation in VASP, 2 runs (127 atoms): 3,130 to 4,053 s each on 32 vCPUs (AMD EPYC, Intel Xeon).", "a search for the guest's forms at a vacancy with the learned potential PET-MAD-S 1.6, which only proposes structures, 4 runs (128 atoms): 374 to 878 s each on 8 vCPUs (AMD EPYC, Intel Xeon).", "a search for the guest's forms at a vacancy with the learned potential PET-OMAD-S 1.0, which only proposes structures, 2 runs (128 atoms): 180 to 234 s each on 8 vCPUs (AMD EPYC, Intel Xeon)."]}